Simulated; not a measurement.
{"formula": "Rb2NaNbS4", "space_group": "P-1", "property": "orbital make-up of the electronic states", "method": {"name": "r²SCAN+rVV10, with Löwdin's projections of the states", "program": "our DFT code", "known_error": "In our tests on 61 crystals, our DFT code and VASP agreed within 0.05 eV on a centre and 1 point on a share nine times in ten, but another choice of orbitals often changes a share by 10 to 60% of itself, and typically moves a centre by 0.1 eV, or by 0.3 for an early metal's d and 0.7 for a metal's p."}, "notes": ["Our DFT code projects the states on free atoms' orbitals, made orthogonal by Löwdin's method, and our own script averages over energy, so counts and shares are approximate.", "A shell's centre is the mean energy of the middle 80% of its filled states, over all its element's atoms, and its marks are the means around their 10% and 90% points. Its count includes its share of the bonds, so a formally empty shell has one too.", "Energies are from the valence-band top, and states are counted down to −17 eV. A shell may have gaps between its marks, so its centre is a mean and needn't be a level. Weight in a distant band can pull a mark far out, and the centre too.", "The shares of the highest filled and the lowest empty state are means over any states that are degenerate with them. Those within 0.3 eV can differ, since a flatter band nearby can outweigh that state.", "The rest of the states lies in shells that aren't named, such as most elements' outer s, or in no orbital, as between the atoms. Most metals' empty p shells aren't projected on, so their neighbours' counts and shares take in part of that weight.", "These states are calculated without spin–orbit coupling, which would split Rb 4p.", "The remaining notes are on the crystal's structure and ground state.", "The gap in r²SCAN+rVV10 is typically 20 to 30% too narrow, by our tests."], "structure": {"cell": {"a": 7.058, "b": 7.09, "c": 9.474, "alpha": 92.29, "beta": 93.86, "gamma": 95.78}, "sites": [["Rb", "2i", 0.2037, 0.1332, 0.1526], ["Rb", "2i", 0.2676, 0.7063, 0.5027], ["Na", "2i", 0.272, 0.6215, 0.9716], ["Nb", "2i", 0.2608, 0.2294, 0.7329], ["S", "2i", 0.0004, 0.3343, 0.8299], ["S", "2i", 0.2157, 0.1997, 0.4947], ["S", "2i", 0.3143, 0.9468, 0.8261], ["S", "2i", 0.4884, 0.5449, 0.2136]], "relaxed_in": "r²SCAN+rVV10", "starting_structure": "a guess, made by putting other elements into another crystal's structure, and relaxing or resizing it with learned potentials"}, "values": {"filled_shells": {"Rb 4p": {"electrons_per_atom": 6.0, "centre_eV": -10.04, "lower_mark_eV": -10.3, "upper_mark_eV": -9.8}, "Nb 4d": {"electrons_per_atom": 3.9, "centre_eV": null, "lower_mark_eV": null, "upper_mark_eV": -1.9}, "S 3p": {"electrons_per_atom": 4.8, "centre_eV": -1.57, "lower_mark_eV": -2.7, "upper_mark_eV": -0.4}}, "shares_within_0.3_eV_of_the_valence_band_top_percent": {"S 3p": 97, "Nb 4d": 1, "the rest": 2}, "shares_within_0.3_eV_of_the_conduction_band_bottom_percent": {"Nb 4d": 59, "S 3p": 26, "the rest": 15}, "shares_of_the_highest_filled_state_percent": {"S 3p": 98, "the rest": 1}, "shares_of_the_lowest_empty_state_percent": {"Nb 4d": 61, "S 3p": 19, "the rest": 19}}, "ground_state": {"method": "r²SCAN+rVV10", "program": "our DFT code", "energy_above_hull_meV_per_atom": 0, "magnetic_order": "none"}, "notes_on_the_results": {"notes": ["Part of Nb 4d lies far down, among the s bands, which pull its lower mark down to −7.9 eV, and can pull its centre too, which comes out at −2.56 eV, so neither is given as a value.", "The highest energy at which Rb 4p holds most of the states is −9.73 eV, and the next band begins 6.70 eV above that."]}, "run_times": {"this_property": ["Our DFT code, r²SCAN+rVV10 single point with density of states (16 atoms, 48 k-points, 384-point k-mesh for the density of states): 47 s on 16 vCPUs (AMD EPYC)."]}}